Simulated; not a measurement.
{"formula": "Fr5O6At", "space_group": "C2/m", "property": "band gap", "method": {"name": "HSE06, without phonons or spin–orbit coupling, but for the values that name the coupling", "program": "dft", "known_error": "In our tests on 150 semiconductors to which it gave 1 to 4 eV, HSE06 missed the measured gap by 0.3 eV on average, and was up to about 1 eV too narrow in ionic ones."}, "notes": ["The change that spin–orbit coupling makes to the gap is from HSE06 made self-consistent with it.", "The remaining notes are on the crystal's structure and ground state.", "Nearly all the compounds of At and Fr from which the hull is built are copies of like elements' compounds, so a missing competing phase is likelier than usual.", "Spin–orbit coupling, left out unless a result names it, is strong in At. In our r²SCAN tests it raised four astatides' formation energies by 0.2 eV per At atom, lowered KAtF₄'s by as much, and narrowed the astatides' gaps by up to 0.9 eV."], "values": {"band_gap_eV": 2.28, "gap_type": "direct", "valence_top_at": "Γ", "conduction_bottom_at": "Γ", "least_direct_gap_eV": 2.28, "band_gap_with_spin_orbit_eV": 2.29, "least_direct_gap_with_spin_orbit_eV": 2.29}, "structure": {"cell": {"a": 7.251, "b": 12.526, "c": 6.911, "beta": 109.46}, "sites": [["Fr", "2a", 0, 0, 0], ["Fr", "4g", 0, 0.3314, 0], ["Fr", "4h", 0, 0.1665, 0.5], ["O", "4i", 0.3371, 0, 0.6891], ["O", "8j", 0.1734, 0.3864, 0.6763], ["At", "2d", 0, 0.5, 0.5]], "relaxed_in": "r²SCAN+rVV10", "starting_structure": "a guess, made by putting other elements into another crystal's structure, with its cell estimated from like compounds, by learned potentials and a fit to DFT's volumes"}, "ground_state": {"method": "r²SCAN+rVV10", "program": "dft", "energy_above_hull_meV_per_atom": 0, "band_gap_eV": 1.29, "band_gap_with_spin_orbit_eV": 1.32, "magnetic_order": "none"}, "run_times": {"this_property": ["HSE06 single point with band energies (12 atoms, 60 k-points, bands at 4 k-points): 77 s on 32 vCPUs (Intel Xeon).", "HSE06 single point (12 atoms, 18 k-points): 32 s on 16 vCPUs (Intel Xeon).", "HSE06+SOC single point (12 atoms, 18 k-points): 5.6 min on 32 vCPUs (Intel Xeon).", "Together these used 3.8 vCPU-hours."]}}